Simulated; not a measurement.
{"property": "nucleation of a metal on a surface: a small cluster, flat against heaped", "metal": "Al", "atoms": 5, "substrate": "bare tetragonal W₂N(001), of the β-Mo₂N type", "series": ["Al clusters on bare tetragonal W₂N(001), of the β-Mo₂N type, by the number of atoms", "Clusters of 5 atoms on bare tetragonal W₂N(001), of the β-Mo₂N type, by the metal", "Clusters of 5 Al atoms, by the substrate"], "slab": "The slab was cut from the bulk crystal, with 4 atomic layers. The lowest 2 are held at the bulk's places. Its cell has 96 atoms. This ordered crystal is a model of the cubic phase, whose N atoms are disordered. So a structure in which the slab's atoms have moved far can count some of that gain as binding.", "method": "Plane-wave PAW DFT, with a dipole correction, a 3×3 k-mesh and 0.15 eV of Gaussian smearing, from which the energies are extrapolated to none. PBEsol (cutoff 510 eV) chose the structures. r²SCAN+rVV10 (510 eV) and RPBE (510 eV) relaxed those again wherever they give a value, with no wider search. All are on r²SCAN+rVV10's lattice. In the DFT code each final energy had a search for lower electronic states with collinear spins, which doesn't try every magnetic order. There is no spin–orbit, zero-point or thermal term, and no vibrations were calculated. The free atom is in each method's lowest state, which needn't be the real atom's.", "search": "The learned potentials PET-MAD-S v1.6.0 and PET-OMat-S v1.0.0 (with D3) and a third one relaxed 470 random, grown and altered starts, and any that split or came within 4.3 Å of its periodic image was dropped. PBEsol at 450 eV on a 2×2 k-mesh shifted off Γ began to relax 22 of their low structures, and went on with 4, of which 2 had the full settings. A potential also chose some of the relaxations' steps, but every structure here ends on DFT's own forces (at most 0.06 eV/Å, or 0.08 in the other relaxed methods).", "definitions": "A cluster is heaped if an atom sits on top of others, or stands over 1.2 Å above one and clearly further from the slab, so an upright one counts. Any other is called flat, and can be tilted, puckered or even three-dimensional. Either may be a saddle. One under which a bond of the slab has parted counts apart, as reacted. Reactions, alloying and defects weren't searched for. But for their difference, the energies are of the lower of flat and heaped, and a positive binding is a gain.", "known_errors": "This method missed our own marks against measurements. In r²SCAN+rVV10, dimers' binding on metals had a median error of 47% (0.09 eV; always guessing the measured median gives 34%), too strong in 6 of 14, with the right sign in 10 of 11 changes over 0.1 eV. Lone atoms' binding, nearly all on metals, had a median error of 26% (0.53 eV; always guessing the measured median gives 15%), too strong in 21 of 26, with the right sign in 48 of 62 changes over 0.1 eV. Whether the flat cluster of six is the lower gave the observed wetting in 50 of 59 pairs, and wrongly said 'wets' in 9 and 'does not wet' in 0, while guessing that metals alone are wetted gets 50. No nitride, silica or passivated face was among these. A search of twice the effort from another seed, on 25 random pairs of this sort, ended over 0.1 eV lower for 8 of 129 structures and as much higher for 1 (by at most 1.2 eV, or 11% of that one's binding against free atoms). It found 6 forms that the first hadn't, and missed 3. With a denser mesh (and a metal one layer thicker) or a wider sheet, the binding per atom of 12 clusters of four against free atoms moved by at most 0.09 eV (2%). Heaped less flat moved by at most 0.11 eV (10% of its mean size), but for one case whose new search missed the lowest heap, by 2.0 eV.", "doubts": ["Some of these results are doubtful; see the notes after them."], "energies_eV": {"heaped less flat, for the whole cluster (positive if flat is lower)": {"PBEsol": 1.34, "r²SCAN+rVV10": 1.34, "RPBE": 0.8}, "binding per atom, against lone adatoms": {"PBEsol": 0.06, "r²SCAN+rVV10": 0.08, "RPBE": 0.05}, "binding of the last atom, against a lone adatom": {"PBEsol": 0.13, "r²SCAN+rVV10": 0.11, "RPBE": 0.08}, "energy per atom over the bulk metal": {"PBEsol": -0.76, "r²SCAN+rVV10": -0.85, "RPBE": -0.53}, "binding per atom, against free atoms": {"PBEsol": 4.57, "r²SCAN+rVV10": 4.59, "RPBE": 3.68}, "binding against two clusters, of 3 and 2 atoms": {"PBEsol": 0.48, "r²SCAN+rVV10": 0.33, "RPBE": 0.33}}, "agreement_on_the_sign": {"heaped less flat, for the whole cluster (positive if flat is lower)": "all 3 methods agree", "binding per atom, against lone adatoms": "all 3 methods agree"}, "structures_in_PBEsol": {"surface_cell_ang": [[12.1, 0.0], [0.0, 12.1]], "flat": {"shape": "planar", "raised_atoms": 0, "distances_between_neighbours_ang": [2.96, 2.96, 2.96, 2.96], "each_atom's_nearest_in_the_slab_ang": ["N 1.94", "W 2.64, W 2.64, W 2.68, W 2.75", "W 2.64, W 2.64, W 2.68, W 2.75", "W 2.64, W 2.64, W 2.68, W 2.75", "W 2.64, W 2.64, W 2.68, W 2.75"], "heights_over_the_clean_slab's_highest_atom_but_H_ang": [1.51, 1.35, 1.35, 1.35, 1.35], "largest_move_of_a_slab_atom_but_H_ang": 0.42, "bader_charge_e": 3.91, "atoms'_Hirshfeld_moments_muB": [0.0, 0.0, 0.0, 0.0, 0.0], "moment_of_the_cell_muB": 0.0, "work_function_eV": 4.06, "binding_within_the_cluster_lifted_off_and_frozen_eV": 6.98, "binding_of_that_frozen_cluster_to_the_slab_eV": 15.86, "distance_to_its_periodic_image_ang": 6.2, "atoms_from_its_middle_ang": ["Al 0.00 0.00 0.13", "Al -0.04 2.96 -0.03", "Al 0.04 -2.96 -0.03", "Al 2.96 -0.04 -0.03", "Al -2.96 0.04 -0.03"], "nearest_slab_atoms_ang": ["N 0.00 0.00 -1.81", "W 1.50 -4.47 -1.63", "W 4.47 -1.50 -1.63", "W -4.47 1.50 -1.63", "W -1.50 4.47 -1.63", "W -1.70 -1.70 -1.57", "W 1.70 1.70 -1.57", "W -1.50 1.50 -1.74", "W 1.50 -1.50 -1.74", "W 1.46 4.56 -1.68", "W -4.56 -1.46 -1.68", "W -1.46 -4.56 -1.68", "W 4.56 1.46 -1.68", "W -3.08 -0.06 -3.41", "W 0.06 3.08 -3.41", "W 3.08 0.06 -3.41", "W -0.06 -3.08 -3.41"]}, "heaped": {"shape": "three-dimensional", "raised_atoms": 1, "distances_between_neighbours_ang": [2.55, 2.57, 2.69, 2.85, 2.98, 3.04], "each_atom's_nearest_in_the_slab_ang": ["W 2.72, W 2.73, W 2.74, W 2.91", "W 2.71, W 2.73, W 2.76, W 2.86", "W 3.19", "W 2.65, W 2.65, W 2.69, W 2.74", "N 1.98"], "heights_over_the_clean_slab's_highest_atom_but_H_ang": [1.51, 1.52, 2.97, 1.35, 1.58], "largest_move_of_a_slab_atom_but_H_ang": 0.39, "bader_charge_e": 2.74, "atoms'_Hirshfeld_moments_muB": [0.0, 0.0, 0.0, 0.0, 0.0], "moment_of_the_cell_muB": 0.0, "work_function_eV": 4.35, "binding_within_the_cluster_lifted_off_and_frozen_eV": 8.39, "binding_of_that_frozen_cluster_to_the_slab_eV": 13.11, "distance_to_its_periodic_image_ang": 6.2, "atoms_from_its_middle_ang": ["Al 2.02 -0.35 -0.27", "Al -0.90 2.67 -0.27", "Al 0.66 1.27 1.18", "Al -0.82 -3.21 -0.44", "Al -0.96 -0.37 -0.20"], "nearest_slab_atoms_ang": ["N -0.86 -0.28 -2.18", "W -2.53 -1.91 -1.99", "W 0.63 -4.75 -2.03", "W 0.66 -1.78 -2.16", "W -2.36 4.14 -2.01", "W 3.62 -1.70 -2.01", "W 0.79 1.39 -2.00", "W -2.33 -4.81 -2.07", "W -2.35 1.23 -2.14", "W 0.60 4.27 -2.11", "W 3.67 1.20 -2.09", "W -0.94 -3.35 -3.81"]}}, "lone_adatom": {"binding_against_the_free_atom_eV": {"PBEsol": 4.51, "r²SCAN+rVV10": 4.51, "RPBE": 3.63}, "in_PBEsol": {"each_atom's_nearest_in_the_slab_ang": ["W 2.65, W 2.65, W 2.69, W 2.69"], "heights_over_the_clean_slab's_highest_atom_but_H_ang": [1.36], "largest_move_of_a_slab_atom_but_H_ang": 0.09, "bader_charge_e": 0.77, "atoms'_Hirshfeld_moments_muB": [0.0], "moment_of_the_cell_muB": 0.0, "work_function_eV": 4.12}}, "free_atom's_unpaired_electrons": {"PBEsol": 1.0, "r²SCAN+rVV10": 1.0, "RPBE": 1.0}, "bulk_metal_cohesive_energy_eV": {"PBEsol": 3.81, "r²SCAN+rVV10": 3.74, "RPBE": 3.16}, "clean_slab_in_PBEsol": {"work_function_eV": 4.0}, "other_runs": "Those of the lone adatom, the clean slab and the other references are in this pair's record of two atoms, and each smaller cluster's in its own.", "notes_on_the_results": {"doubts": ["The program questioned the state or energy of the flat cluster of 4 in r²SCAN+rVV10 (unconfirmed_state), the flat cluster in r²SCAN+rVV10 (unconfirmed_state) and the heaped cluster in r²SCAN+rVV10 (unconfirmed_state).", "The clean slab is magnetic in r²SCAN+rVV10, which may be an artefact, and the energies there include whatever of that magnetism the metal quenches."]}, "run_times": ["relaxations with a learned potential, and not DFT, 5 runs (101 atoms): 1 to 23 s each on one shared H100.", "search for a cluster's structures on the learned potential PET-MAD-S v1.6.0 (101 atoms): 373 s on 8 vCPUs (Intel Xeon).", "search for a cluster's structures on the learned potential PET-OMat-S v1.0.0 (101 atoms): 263 s on 8 vCPUs (Intel Xeon).", "PBEsol points of a first look at a cluster, in the DFT code, 11 runs (101 atoms): 68 to 337 s each on 8 vCPUs (AMD EPYC, AMD EPYC 9755, Intel Xeon).", "PBEsol points of a first look at a cluster (first steps chosen on PET-OMat-S v1.0.0, corrected to them), in the DFT code, 6 runs (101 atoms): 78 to 296 s each on 8 vCPUs (AMD EPYC, Intel Xeon).", "PBEsol points of a first look at a cluster (first steps chosen on PET-MAD-S v1.6.0, corrected to them), in the DFT code, 5 runs (101 atoms): 83 to 193 s each on 8 vCPUs (AMD EPYC, AMD EPYC 9755, Intel Xeon).", "PBEsol points that relax a cluster (first steps chosen on PET-OMat-S v1.0.0, corrected to them), in the DFT code, 2 runs (101 atoms): 61 to 124 s each on 8 vCPUs (AMD EPYC, Intel Xeon).", "PBEsol points that relax a cluster (first steps chosen on PET-MAD-S v1.6.0, corrected to them), in the DFT code, 2 runs (101 atoms): 201 to 330 s each on 8 vCPUs (AMD EPYC 9755, Intel Xeon).", "PBEsol points that relax a cluster, with the search for lower states (first steps chosen on PET-OMat-S v1.0.0, corrected to them), in the DFT code (101 atoms): 399 s on 32 vCPUs (Intel Xeon).", "PBEsol points that relax a cluster, with the search for lower states (first steps chosen on PET-MAD-S v1.6.0, corrected to them), in the DFT code (101 atoms): 406 s on 32 vCPUs (Intel Xeon).", "r²SCAN+rVV10 points that relax a cluster, with the search for lower states (first steps chosen on PET-OMat-S v1.0.0, corrected to them), in the DFT code (101 atoms): 3,877 s on 32 vCPUs (AMD EPYC 9755).", "RPBE points that relax a cluster, with the search for lower states (first steps chosen on PET-OMat-S v1.0.0, corrected to them), in the DFT code (101 atoms): 887 s on 32 vCPUs (AMD EPYC 9755).", "PBEsol single points of a cluster lifted off its slab, with the search for lower states, in the DFT code, 2 runs (5 atoms): 64 to 497 s each on 8 vCPUs (AMD EPYC 9755, Intel Xeon).", "r²SCAN+rVV10 points that relax a cluster, with the search for lower states (first steps chosen on PET-MAD-S v1.6.0, corrected to them), in the DFT code (101 atoms): 10,654 s on 32 vCPUs (Intel Xeon).", "RPBE points that relax a cluster, with the search for lower states (first steps chosen on PET-MAD-S v1.6.0, corrected to them), in the DFT code (101 atoms): 607 s on 32 vCPUs (Intel Xeon)."]}